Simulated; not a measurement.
{"material": "Pm-3m TmAu(110) on Imma Zn₂SnO₄(010) [spinel (110)]", "family": "metals on semiconductors and insulators", "design": {"substrate": "Zn2SnO4", "film": "TmAu", "fit": 1}, "method": "One abrupt interface between two stoichiometric slabs in vacuum, at 0 K, with the film strained to the substrate. Indices are on the axes of each space group's standard setting. Each crystal was relaxed beforehand in r²SCAN+rVV10 in VASP. The learned potential PET-MAD ranked its faces and endings, and with D3 chose the arrangement, and but for magnetic metals and some other magnets set the film's thinning and inner displacements and each slab's far face, which DFT holds as they are. r²SCAN+rVV10 in our DFT code (PAW, 480 eV, dipole correction) relaxed up to 6 Å on each side of the interface, and the same atoms of each slab alone, for up to three pairs of endings. The values are those of the pair with the highest work of separation less the cost of its two cuts, which is the potential's less what the bare slabs gain in DFT. Band edges are those of the unstrained bulk crystals in HSE06, plus any spin–orbit shift from r²SCAN in VASP, lined up by the atoms' potentials in each slab's middle, and followed to the interface along any field there.", "check_against_measurements": {"summary": "The barriers were compared with published measurements on 249 pairs, whatever face was measured and with a pair's two barriers related by its measured gap, and were 0.45 eV off for electrons and 0.53 for holes (root mean square), with the largest misses on wide gaps. Their differences between two substrates under one metal beat predicting none, though for electrons only narrowly without the gaps of over 5 eV, but those between two metals on one substrate didn't: they were 0.44 eV off against 0.38, though 70% of those measured at 0.2 eV or more had the right sign. The works were compared with those of 62 pairs, mostly from liquid drops on ceramics or glass and then raised by 28% (the median by which the solid metals' calculated surface energies exceed their liquids' measured surface tensions), and were 0.76 J/m² too high on average, most of all on nitrides, SiC and diamond, and their differences were worse than predicting none (1.04 against 0.54 J/m²). The dipole is unchecked. Where two metals' barriers were calculated to differ by 0.65 eV or more, the measured difference was typically a third of that, so a ranking of metals is the calculation's, and may not hold in real contacts. The 25 electron barriers that were calculated at 0.6 eV or less, with 1.5 eV or more for holes, were 0.5 eV too low on average. About a fifth of the library was added after this comparison: most of its magnets, ordered alloys and semimetals, every crystal of over 24 atoms, and those with Pr, Nd or a noble gas. Eleven electron barriers with those metals, seven of them Cr's, were then 0.77 eV off, or 0.43 without Cr on BN, which was 2.2 eV too low. Three more were stopped unfinished.", "properties": {"electron barrier": {"bar": "missed, with an error in a change of substrate of 0.63 eV, against a bar of 0.40 and 1.31 for predicting no change", "least_change_taken_as_resolved": "0.65 eV"}, "hole barrier": {"bar": "missed, with an error in a change of substrate of 0.80 eV, against a bar of 0.40 and 1.71 for predicting no change", "least_change_taken_as_resolved": "0.8 eV"}}, "failed": {"a barrier's change between two metals on one substrate": "an error of 0.44 eV, against a bar of 0.40 and 0.38 for predicting no change", "work of separation": "an error in a change of 1.04 J/m², against a bar of 0.45 and 0.54 for predicting no change"}}, "known_limit": "Against measurements of liquid metals on crystals with a gap, this method's works of separation did worse than predicting no change. They are those of ideal, clean faces, and can be many times the measured ones, above all on diamond, SiC and nitrides. Where our DFT code holds a lanthanide's 4f shell in the core, it uses pslibrary's PAW files with an added f projector. That projector was set by agreement with VASP, so a repeat in VASP isn't wholly independent. Our DFT code often warns that a k-mesh, which is shifted off Γ, lacks the crystal's symmetry. For 107 bulk crystals with that warning, the HSE06 gaps were within 0.1 eV of VASP's. Its effect on the slabs is untested.", "warnings": ["The 4f electrons of Tm are held in the core, as for a trivalent atom, by pslibrary's PAW files with an added f projector that was set by agreement with VASP.", "Zn₂SnO₄ is a small ordered cell, which stands for a crystal whose mixed atoms are usually disordered. Its gap and band edges may differ from a random one's by a few tenths of an eV.", "Nothing tests how far the two crystals would react in time, or whether this interface could be grown. Other faces, endings or oxygen contents can give very different values."], "caution": "Some of these results are doubtful; see the notes after them.", "substrate": {"formula": "Zn2SnO4", "space_group": "Imma", "lattice_lengths_A": [5.984, 6.236, 8.66], "face": "(010)", "cells_in_the_ending": 1, "outer_planes_before_relaxing": "Sn₂O₄, Zn₄O₄ at 1.7 Å", "on_the_relaxed_bare_face": "each element's outermost atom lies at a depth of 0.0 Å for O, 0.2 Å for Sn and 1.5 Å for Zn", "hse06_gap_eV": 2.82, "r2scan_rvv10_gap_without_spin_orbit_coupling_eV": 1.53, "spin_orbit_coupling_included": true, "bare_ionisation_energy_eV": 7.07, "bare_electron_affinity_eV": 4.25}, "film": {"formula": "TmAu", "space_group": "Pm-3m", "lattice_lengths_A": [3.51, 3.51, 3.51], "face": "(110)", "cells_in_the_ending": 1, "outer_planes_before_relaxing": "TmAu, TmAu at 2.5 Å", "on_the_relaxed_bare_face": "each element's outermost atom lies at a depth of 0.0 Å for Tm and 0.3 Å for Au", "note": "The lattice lengths are the unstrained crystal's, and the bare levels the strained film's.", "bare_work_function_eV": 3.63}, "fit": "3 cells of TmAu(110) on 1 of Zn₂SnO₄(010), with [1-11] along [100], in 51.8 Å² and 142 atoms; the film is strained by +0.7% and −1.6% in the plane and +0.5% along its normal", "values": {"electron_barrier_eV": -0.17, "hole_barrier_eV": 2.98, "work_of_separation_J_per_m2": 3.75, "shortest_distance_across_A": 2.03, "interface_dipole_eV": -0.46}, "standard_errors": {"electron_barrier_eV": 0.2, "hole_barrier_eV": 0.2, "interface_dipole_eV": 0.2}, "definitions": {"electron_barrier_eV": "The substrate's conduction edge less the Fermi level.", "hole_barrier_eV": "The Fermi level less the substrate's valence edge.", "work_of_separation_J_per_m2": "The energy to part the interface into two relaxed slabs, with the film still strained.", "shortest_distance_across_A": "The shortest distance between an atom of the substrate and one of the film.", "interface_dipole_eV": "How far joining raises the film's levels against the substrate's, from where a common vacuum level puts them.", "standard_errors": "Rough allowances for tied endings, a field in a slab, charge in r²SCAN's bands or a semimetal's gap on the k-mesh. They aren't statistical, and leave out the method's own error."}, "search": ["the learned potential PET-MAD, with D3's dispersion, relaxed 32 placings of 2 pairs of endings, and has a work of separation of 3.72 J/m² for this one", "Zn₂SnO₄ ends, before relaxing and in one cell of its face, in Sn₂O₄, Zn₄O₄ at 1.7 Å", "TmAu ends, before relaxing and in one cell of its face, in TmAu, TmAu at 2.5 Å", "Zn₂SnO₄'s indices are on its ordered cell's axes, and its (010) is the (110) face of its parent spinel", "the potential has no spin, and was given Y in place of Tm"], "other_endings": [], "bonding": "shortest distance across 2.03 Å (Tm–O, the film's atom first); contacts within 1.17 times their covalent radii and 0.7 Å of both atoms' shortest: Tm–O 11.6 per nm² at 2.03–2.37 Å, Au–Sn 3.9 per nm² at 2.64–2.67 Å", "structure": {"cell_A": [[5.984, 0.0, 0.0], [0.0, 8.66, 0.0], [0.0, 0.0, 50.4]], "symbols": "Zn Zn Zn Zn O O O O O O Sn Sn O O Zn Zn Zn Zn O O O O O O Sn Sn O O Zn Zn Zn Zn O O O O O O Sn Sn O O Zn Zn Zn Zn O O O O O O Sn Sn O O Zn Zn Zn Zn O O O O O O Sn Sn O O Zn Zn Zn Zn O O O O O O Sn Sn O O Zn Zn Zn Zn O O O O O O Sn Sn O O Zn Zn Zn Zn O O O O O O Sn Sn O O Tm Au Tm Au Tm Au Tm Au Tm Au Tm Au Tm Au Tm Au Tm Au Tm Au Tm Au Tm Au Tm Au Tm Au Tm Au", "substrate_atoms": 112, "positions_from_the_learned_potential_A": [[1.5, 6.5, 7.42], [4.49, 6.49, 7.41], [0.0, 3.57, 7.61], [2.99, 0.75, 7.61], [1.45, 8.42, 7.18], [1.54, 4.57, 7.18], [4.53, 8.42, 7.18], [4.45, 4.57, 7.18], [2.99, 6.36, 8.73], [0.0, 6.63, 8.73], [2.99, 4.29, 8.57], [0.0, 0.03, 8.57], [2.99, 2.26, 8.75], [5.98, 2.07, 8.75], [4.49, 2.16, 10.27], [1.5, 2.16, 10.27], [2.99, 7.51, 10.3], [0.0, 5.48, 10.3], [4.38, 4.27, 10.22], [4.59, 0.06, 10.21], [1.6, 4.27, 10.21], [1.39, 0.06, 10.22], [5.98, 2.04, 11.69], [2.99, 2.29, 11.7], [0.0, 0.0, 11.77], [2.99, 4.33, 11.77], [0.0, 6.62, 11.88], [2.99, 6.37, 11.88], [1.5, 6.49, 13.33], [4.49, 6.49, 13.33], [0.0, 3.11, 13.33], [2.99, 1.22, 13.33], [1.4, 8.65, 13.33], [1.59, 4.34, 13.33], [4.59, 8.65, 13.33], [4.39, 4.34, 13.33], [2.99, 6.37, 14.79], [5.98, 6.62, 14.79], [2.99, 4.33, 14.89], [5.98, 0.0, 14.89], [2.99, 2.29, 15.0], [5.98, 2.04, 15.0], [4.49, 2.16, 16.45], [1.5, 2.16, 16.45], [2.99, 7.44, 16.45], [0.0, 5.55, 16.45], [4.39, 4.32, 16.45], [4.59, 0.01, 16.45], [1.59, 4.32, 16.45], [1.4, 0.01, 16.45], [0.0, 2.04, 17.9], [2.99, 2.29, 17.9], [0.0, 0.0, 18.01], [2.99, 4.33, 18.01], [5.98, 6.62, 18.12], [2.99, 6.37, 18.12], [1.5, 6.49, 19.57], [4.49, 6.49, 19.57], [5.98, 3.11, 19.57], [2.99, 1.22, 19.57], [1.4, 8.65, 19.57], [1.59, 4.34, 19.57], [4.59, 8.65, 19.57], [4.39, 4.34, 19.57], [2.99, 6.37, 21.02], [5.98, 6.62, 21.02], [2.99, 4.33, 21.13], [0.0, 0.0, 21.13], [2.99, 2.29, 21.23], [0.0, 2.04, 21.23], [4.49, 2.16, 22.69], [1.5, 2.16, 22.69], [2.99, 7.44, 22.69], [0.0, 5.55, 22.69], [4.39, 4.32, 22.69], [4.59, 0.01, 22.69], [1.59, 4.32, 22.69], [1.4, 0.01, 22.69], [0.0, 2.04, 24.14], [2.99, 2.29, 24.14], [0.0, 0.0, 24.25], [2.99, 4.33, 24.25], [0.0, 6.62, 24.35], [2.99, 6.37, 24.35], [1.52, 6.51, 25.75], [4.49, 6.5, 25.77], [0.0, 3.12, 25.75], [3.0, 1.25, 25.8], [1.42, 0.01, 25.81], [1.61, 4.33, 25.85], [4.58, 0.0, 25.82], [4.38, 4.33, 25.82], [3.01, 6.37, 27.29], [0.04, 6.65, 27.18], [3.01, 4.31, 27.39], [0.01, 0.03, 27.33], [2.97, 2.25, 27.6], [5.98, 2.06, 27.44], [4.5, 2.14, 28.88], [1.4, 2.31, 28.93], [2.94, 7.56, 28.8], [0.23, 5.39, 28.59], [4.55, 4.27, 28.78], [4.59, 8.65, 28.9], [1.78, 4.31, 29.06], [1.36, 0.06, 28.93], [5.96, 2.06, 30.32], [3.41, 1.41, 31.26], [5.96, 8.53, 30.47], [3.83, 5.04, 30.57], [5.66, 6.16, 30.35], [2.64, 6.77, 30.73], [0.93, 5.48, 43.22], [3.92, 5.48, 42.89], [2.93, 4.03, 40.5], [1.93, 6.92, 40.73], [0.93, 5.48, 37.95], [3.93, 5.48, 37.95], [2.86, 4.05, 35.46], [1.96, 6.87, 34.89], [0.97, 5.64, 32.05], [4.15, 5.32, 33.28], [2.92, 8.37, 43.22], [5.92, 8.37, 42.89], [4.92, 6.92, 40.5], [3.93, 1.15, 40.73], [2.93, 8.36, 37.95], [5.92, 8.36, 37.95], [4.94, 6.96, 35.46], [4.0, 1.21, 35.01], [3.02, 8.36, 32.35], [5.98, 8.29, 33.16], [4.92, 2.59, 43.22], [1.93, 2.59, 42.89], [0.93, 1.15, 40.5], [5.92, 4.04, 40.73], [4.92, 2.59, 37.95], [1.93, 2.59, 37.95], [1.02, 1.14, 35.37], [5.84, 3.98, 35.41], [4.96, 2.44, 32.27], [1.9, 2.87, 33.08]], "relaxed_positions_A": [[1.5, 6.5, 7.42], [4.49, 6.49, 7.41], [0.0, 3.57, 7.61], [2.99, 0.75, 7.61], [1.45, 8.42, 7.18], [1.54, 4.57, 7.18], [4.53, 8.42, 7.18], [4.45, 4.57, 7.18], [2.99, 6.36, 8.73], [0.0, 6.63, 8.73], [2.99, 4.29, 8.57], [0.0, 0.03, 8.57], [2.99, 2.26, 8.75], [5.98, 2.07, 8.75], [4.49, 2.16, 10.27], [1.5, 2.16, 10.27], [2.99, 7.51, 10.3], [0.0, 5.48, 10.3], [4.38, 4.27, 10.22], [4.59, 0.06, 10.21], [1.6, 4.27, 10.21], [1.39, 0.06, 10.22], [5.98, 2.04, 11.69], [2.99, 2.29, 11.7], [0.0, 0.0, 11.77], [2.99, 4.33, 11.77], [0.0, 6.62, 11.88], [2.99, 6.37, 11.88], [1.5, 6.49, 13.33], [4.49, 6.49, 13.33], [0.0, 3.11, 13.33], [2.99, 1.22, 13.33], [1.4, 8.65, 13.33], [1.59, 4.34, 13.33], [4.59, 8.65, 13.33], [4.39, 4.34, 13.33], [2.99, 6.37, 14.79], [5.98, 6.62, 14.79], [2.99, 4.33, 14.89], [5.98, 0.0, 14.89], [2.99, 2.29, 15.0], [5.98, 2.04, 15.0], [4.49, 2.16, 16.45], [1.5, 2.16, 16.45], [2.99, 7.44, 16.45], [0.0, 5.55, 16.45], [4.39, 4.32, 16.45], [4.59, 0.01, 16.45], [1.59, 4.32, 16.45], [1.4, 0.01, 16.45], [0.0, 2.04, 17.9], [2.99, 2.29, 17.9], [0.0, 0.0, 18.01], [2.99, 4.33, 18.01], [5.98, 6.62, 18.12], [2.99, 6.37, 18.12], [1.5, 6.49, 19.57], [4.49, 6.49, 19.57], [5.98, 3.11, 19.57], [2.99, 1.22, 19.57], [1.4, 8.65, 19.57], [1.59, 4.34, 19.57], [4.59, 8.65, 19.57], [4.39, 4.34, 19.57], [2.99, 6.37, 21.02], [5.98, 6.62, 21.02], [2.99, 4.33, 21.13], [0.0, 0.0, 21.13], [2.99, 2.29, 21.23], [0.0, 2.04, 21.23], [4.49, 2.16, 22.69], [1.5, 2.16, 22.69], [2.99, 7.44, 22.69], [0.0, 5.55, 22.69], [4.39, 4.32, 22.69], [4.59, 0.01, 22.69], [1.59, 4.32, 22.69], [1.4, 0.01, 22.69], [0.0, 2.04, 24.14], [2.99, 2.29, 24.14], [0.0, 0.0, 24.25], [2.99, 4.33, 24.25], [0.0, 6.62, 24.35], [2.99, 6.37, 24.35], [1.53, 6.51, 25.77], [4.48, 6.5, 25.8], [-0.0, 3.13, 25.77], [3.0, 1.24, 25.82], [1.41, 0.02, 25.79], [1.61, 4.33, 25.83], [4.58, 0.0, 25.8], [4.38, 4.34, 25.81], [3.0, 6.37, 27.29], [0.04, 6.66, 27.16], [3.0, 4.32, 27.4], [0.01, 0.03, 27.34], [2.97, 2.24, 27.58], [5.97, 2.06, 27.42], [4.49, 2.15, 28.89], [1.37, 2.32, 28.93], [2.94, 7.56, 28.85], [0.21, 5.39, 28.58], [4.53, 4.28, 28.75], [4.62, 8.63, 28.9], [1.73, 4.29, 28.99], [1.37, 0.08, 28.92], [5.92, 2.08, 30.33], [3.52, 1.24, 31.28], [5.98, 8.57, 30.5], [3.94, 5.01, 30.65], [5.72, 6.12, 30.35], [2.69, 6.74, 30.75], [0.86, 5.5, 43.01], [3.85, 5.5, 42.68], [2.85, 4.06, 40.29], [1.86, 6.94, 40.52], [0.86, 5.5, 37.74], [3.85, 5.5, 37.74], [2.79, 4.06, 35.31], [1.96, 6.9, 34.98], [1.01, 5.64, 32.02], [4.24, 5.34, 33.28], [2.85, 8.39, 43.01], [5.84, 8.39, 42.68], [4.85, 6.94, 40.29], [3.85, 1.17, 40.52], [2.86, 8.39, 37.74], [5.85, 8.39, 37.74], [4.91, 6.98, 35.38], [3.95, 1.19, 35.08], [3.06, 8.26, 32.39], [6.05, 8.23, 33.12], [4.85, 2.62, 43.01], [1.85, 2.62, 42.68], [0.86, 1.17, 40.29], [5.85, 4.06, 40.52], [4.85, 2.61, 37.74], [1.86, 2.61, 37.74], [0.96, 1.18, 35.25], [5.79, 3.98, 35.41], [4.91, 2.43, 32.27], [1.84, 2.88, 32.96]], "largest_force_eV_per_A": 0.048}, "notes_on_the_results": {"warnings": ["The Fermi level has reached r²SCAN's own conduction band, whose carriers hold it back, so the barriers are less sure. The edges are read just behind the relaxed atoms.", "A negative barrier's size isn't reliable, since the edges were corrected after the charge had settled, and the k-mesh misses the band's extremum. It means that there is little or no barrier, and that the other is about the gap.", "The joined cell has rearranged, moving an atom of O in Zn₂SnO₄ by 1.5 Å, and another search could end elsewhere.", "The crystals have begun to react or mix, and the values include that. These atoms have lost at least half of their shortest bonds to their own crystal, and are bonded to the other: 1 O of Zn₂SnO₄ (from Zn to Tm)."]}, "run_times": ["structure search with the learned potential PET-MAD and D3 (142 atoms): 368 s on 16 vCPUs (Intel Xeon).", "r²SCAN+rVV10 potentials and edges of a bulk crystal in our DFT code (14 atoms): 10 s on 16 vCPUs (AMD EPYC).", "HSE06 band edges of a bulk crystal in our DFT code (14 atoms): 15 s on 16 vCPUs (AMD EPYC).", "r²SCAN+rVV10 relaxation of a slab in our DFT code, 3 runs (30 to 142 atoms): 94 to 504 s each on 16 vCPUs (AMD EPYC).", "r²SCAN+rVV10 single point of a slab in our DFT code, 3 runs (30 to 142 atoms): 46 to 375 s each on 16 vCPUs (AMD EPYC)."]}